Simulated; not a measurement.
{"formula": "Ba5(O2)(PO4)3", "space_group": "P6_3/m", "property": "a calculation that gave no result", "of": {"calculation": "the phonons' Boltzmann equation", "settings": {"functional": "r2SCAN", "temperature": 300, "grain": 100}}, "method": {"name": "the phonons' Boltzmann equation, for the crystal as relaxed in r²SCAN", "program": "dft"}, "notes": ["The remaining notes are on the crystal's structure and ground state.", "Where the moments lie on non-metals, the gap in r²SCAN can be far narrower than a hybrid functional's.", "r²SCAN can choose the wrong magnetic order, or give one to a crystal that really has none."], "caution": "Some of these results are doubtful; see the notes after them.", "structure": {"cell": {"a": 10.199, "c": 7.75}, "sites": [["Ba", "4f", "1/3", "2/3", -0.0002], ["Ba", "6h", 0.0176, 0.2584, 0.25], ["P", "6h", 0.4038, 0.3697, 0.25], ["O", "4e", 0, 0, 0.085], ["O", "6h", 0.139, 0.66, 0.25], ["O", "6h", 0.5388, 0.1179, 0.25], ["O", "12i", 0.0827, 0.3503, 0.588]], "relaxed_in": "r²SCAN", "starting_structure": "a guess, made by putting other elements into another crystal's structure, and relaxing or resizing it with learned potentials"}, "ground_state": {"method": "r²SCAN", "program": "dft", "energy_above_hull_meV_per_atom": 0, "magnetic_order": "antiferromagnetic"}, "notes_on_the_results": {"notes": ["Those differ slightly, which adds to the error of any difference between the runs, and can by itself fail a check.", "The conductivity isn't settled, since in 1 of the first 2 pairs of displaced supercells the electrons settled with other magnetic moments than the crystal's at rest.", "The remaining notes are on the crystal's structure and ground state.", "A distortion to a lower symmetry strains the crystal by up to 0.3% and shifts atoms by up to 0.06 Å, which is averaged out in the structure that is given."]}, "run_times": {"this_calculation": ["Drawing of randomly displaced supercells: 6 s on 4 vCPUs (AMD EPYC).", "r²SCAN single point, 3 runs (spin-polarised): from 9.6 min (264 atoms, 2 k-points) to 20 min (440 atoms, 1 k-point) on 16 vCPUs (AMD EPYC), summing to 44 min.", "r²SCAN single point, with its SCF unconverged (440 atoms, 1 k-point, spin-polarised): 2.1 h on 16 vCPUs (AMD EPYC).", "r²SCAN single point (440 atoms, 1 k-point, spin-polarised): 6.3 h on 32 vCPUs (Intel Xeon).", "Together these used 247 vCPU-hours."]}}